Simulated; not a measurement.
{"reaction": "Si(CH3)2(N(CH3)2)2 + cyclo[OSiH2OSiH2] → Si(CH3)2(N(CH3)2)(OSiH2OSiH2N(CH3)2)", "site": "cyclo[OSiH2OSiH2] stands for a siloxane ring of two Si. The surface is silica.", "what": "Exchange, which opens the ring. It breaks Si–N and Si–O, and makes Si–O and Si–N.", "about": "In area-selective deposition, unwanted growth often starts at a few sites or flaws of the surface that should stay bare. This is one first reaction at such a site, of a precursor, a fragment of one, an inhibitor, a co-reactant or a by-product. The second reactant is a small molecule that stands for one site of a surface, and its other groups only cap the bonds that would go on into the solid. It's free in the gas, so it lacks the solid's stiffness, crowding and neighbouring sites, and a cap that bends round and binds can set a value or a trend. Each molecule is taken as a monomer, though some dimerise, as many of Al's do. The entropies and rates are those of two free molecules, so they don't give a chance of sticking to a surface. The reaction was listed by rule, so the same pair may react faster in another way, and its molecules may never have been made. A complex may be held by a cap, and needn't be the lowest. Formulas show which atoms were joined at the start, and no multiple bonds.", "method": {"program": "PySCF 2.15.1, in Gaussian basis sets with density fitting. Elements beyond Kr have scalar-relativistic core potentials, and lighter ones no relativity.", "search": "The learned potential OrbMol-v2 searched each molecule's shapes, conformers and spins. It sought the path from random guesses with the bonds half made, and by drawing the free molecules together, and followed each saddle down on both sides. Isomers of one complex are taken to interconvert freely.", "structures": "The lowest few forms of each molecule and the lowest path's saddles were relaxed in ωB97X-D3(BJ), in def2-TZVP with def2-SVP on C and H. So were that path's intermediates, and the reactants' complex and the deepest one where the potential binds them by over 34 kJ/mol, in one whole spin. That functional also gave the harmonic vibrations (by finite differences), the dipoles, the Mayer bond orders and the Hirshfeld charges, whose free atoms are spherical, spin-restricted Hartree–Fock ones.", "energies": "Single points on those structures in def2-TZVPD, with no counterpoise correction. ωB97M-V is the main method, and each molecule has the spin that is lowest in it. Open shells are unrestricted, and so is a singlet saddle, pair's complex or molecule with a partly filled d shell, where ωB97X-D3(BJ) finds that lower. Those states were tested for stability only in that functional, from which the others start. The d⁰ molecules of Cr, Ru and Os were tested too, unless a doubt says otherwise, but are taken as open shells only where all four functionals prefer that by 8 kJ/mol or more, since exact exchange favours it. Other singlet molecules are restricted and untested. r²SCAN has no exact exchange, and usually puts barriers too low. Spin–orbit coupling is left out, but for the levels of free O, OH and halogen atoms, which are from separate first-order PBE0 runs in our DFT code.", "thermal_terms": "Ideal gases at 1 bar, of rigid rotors with unscaled harmonic vibrations, each in one conformer. The entropy of modes under about 100 cm⁻¹ is damped by Grimme's formula. All the methods share these terms.", "rates": "Transition-state theory from the free reactants over each saddle, with Eckart's tunnelling. That is in series with their meeting, as hard spheres 5 Å across, and with the products' parting, by detailed balance with such a meeting (or for a single product, with its falling apart at kT/h). They're forward rates, in the limit of high pressure, with any complex in a steady state. An error of 10 kJ/mol changes one eightfold at 300 °C. The shared entropies' error can be tenfold too, and isn't in the spread."}, "known_errors": ["Against measurements on small molecules, ωB97M-V missed three of our five marks. Its reaction enthalpies are off by 7 kJ/mol on average (8%) in 27 cases with no transition metal, which passed, and by 20 (24%) in 14 with one, which missed. Its 16 rates of abstraction are off threefold on average, which passed. Its 12 other rates are off twentyfold, and their changes between like cases by 106%, which missed. The worst are its only two of transition metals: Ti(NMe2)4 with NH3 is ten million times too slow, for no known reason, and Fe(CO)4 with H2, which changes spin, 20,000 times too fast. Its 20 activation energies are off by 7 kJ/mol (42%), which missed. In that order CCSD(T), which lacks that Ti case, is off by 6%, 16%, elevenfold, eightfold and 21%. Four more cases have no calculated rate. Nearly all the rates are of silanes and germanes, and none is of Mo, W, Ru, Rh or Ir, nor of an exchange between centres, a silylation, an addition to an oxo or a transfer of O.", "In 47 random cases with a rate, most of them small, a separate search from other random starts gave one over ten times higher in 1 (2%), by 300,000 times, and over ten times lower in 2.", "DFT refines only the potential's lowest saddle for a stage, unless that fails. ", "No site's model was checked against a measurement on a surface. So a small difference between two sites may be chance."], "molecules": {"Si(CH3)2(N(CH3)2)2": {"spin": "singlet", "reacting_bonds": ["Si–N 1.73 Å, order 1.09"], "charges_e": ["Si +0.43"], "dipole_D": 0.1, "symmetry_number": 2}, "cyclo[OSiH2OSiH2]": {"spin": "singlet", "reacting_bonds": ["Si–O 1.68 Å, order 1.06"], "charges_e": ["Si +0.50"], "dipole_D": 0.0, "symmetry_number": 4}, "Si(CH3)2(N(CH3)2)(OSiH2OSiH2N(CH3)2)": {"spin": "singlet", "reacting_bonds": ["Si–O 1.65 Å, order 1.10", "Si–N 1.71 Å, order 1.19"], "charges_e": ["Si +0.47", "Si +0.41"], "dipole_D": 1.41, "symmetry_number": 1}}, "the_parted_bond_in_the_product": "Si–N 5.64 Å, order 0.00", "reaction_enthalpy_at_298_K_kJ_mol": {"ωB97M-V": -163.7, "PW6B95-D3(BJ)": -161.0, "PBE0-D3(BJ)": -162.1, "r²SCAN-D4": -163.8, "range": "2.8 kJ/mol, 2% of their mean size", "signs": "agree"}, "of_which_zero_point_kJ_mol": 6.8, "reaction_entropy_at_298_K_J_mol_K": -156.6, "ωB97M-V_reaction_free_energy_at_1_bar_kJ_mol": {"100 °C": -104.3, "200 °C": -87.4, "300 °C": -70.5, "400 °C": -53.5}, "paths": [{"whole_spin": "singlet", "tries": 176, "path": "The lowest found. A lower one may exist.", "stages": [{"imaginary_mode_cm-1": "109i", "enthalpy_over_the_free_reactants_at_298_K_kJ_mol": {"ωB97M-V": 2.4, "PW6B95-D3(BJ)": 0.2, "PBE0-D3(BJ)": 7.0, "r²SCAN-D4": 7.7, "range": "7.5 kJ/mol, of values near zero", "signs": "too near zero to tell"}, "of_which_zero_point_kJ_mol": 12.9, "entropy_at_298_K_J_mol_K": -212.8, "parting": ["Si–N 1.99 Å, order 0.59", "Si–O 2.25 Å, order 0.29"], "forming": ["Si–O 1.93 Å, order 0.57", "Si–N 1.84 Å, order 0.80"], "charge_on_the_first_reactants_atoms_e": 0.2, "structure_Å": "C 0.00 0.00 0.00; H 0.55 0.77 0.56; H -0.67 0.49 -0.71; H 0.71 -0.62 -0.56; N -0.79 -0.84 0.93; C 0.15 -1.56 1.83; H 0.75 -0.84 2.40; H -0.41 -2.19 2.53; H 0.82 -2.20 1.23; Si -1.95 -2.17 0.02; C -2.11 -3.93 0.68; H -1.57 -4.08 1.63; H -3.18 -4.09 0.90; H -1.78 -4.69 -0.03; C -3.30 -1.40 -1.05; H -3.20 -0.30 -1.10; H -3.30 -1.78 -2.08; H -4.27 -1.60 -0.58; N -0.74 -2.50 -1.26; C -0.62 -1.80 -2.51; H -0.74 -2.49 -3.38; H 0.38 -1.32 -2.63; H -1.37 -1.01 -2.61; C 0.35 -3.44 -1.10; H 0.38 -4.18 -1.93; H 1.35 -2.94 -1.10; H 0.27 -4.00 -0.16; O -2.28 -0.32 3.47; Si -3.18 -1.68 3.14; H -4.58 -1.53 3.61; H -2.56 -2.86 3.80; O -3.01 -1.63 1.54; Si -1.84 0.24 1.98; H -2.83 0.92 1.12; H -0.82 1.28 2.33"}], "lowest_complexes_found": [{"what": "the reactants' complex", "enthalpy_over_the_free_reactants_at_298_K_kJ_mol": {"ωB97M-V": -57.6, "PW6B95-D3(BJ)": -60.2, "PBE0-D3(BJ)": -54.7, "r²SCAN-D4": -53.6, "range": "6.6 kJ/mol, 12% of their mean size", "signs": "agree"}, "entropy_at_298_K_J_mol_K": -199.1, "parting": ["Si–N 1.83 Å, order 0.79", "Si–O 1.71 Å, order 0.94"], "forming": ["Si–O 3.09 Å, order 0.03", "Si–N 2.10 Å, order 0.50"], "charge_on_the_first_reactants_atoms_e": 0.3}]}], "rates": {"°C": [100, 200, 300, 400], "log10_rate_constant_cm3_per_molecule_and_s": {"ωB97M-V": [-17.8, -17.5, -17.2, -17.0], "PW6B95-D3(BJ)": [-17.5, -17.2, -17.0, -16.9], "PBE0-D3(BJ)": [-18.5, -18.0, -17.7, -17.4], "r²SCAN-D4": [-18.5, -18.1, -17.7, -17.4], "range": [1.0, 0.9, 0.7, 0.5]}, "ωB97M-V_log10_chance_per_collision": [-8.3, -8.0, -7.8, -7.6], "ωB97M-V_limited_at_300_°C_by": "a saddle", "ωB97M-V_tunnelling_factor_at_the_highest_saddle": [1.0, 1.0, 1.0, 1.0]}, "doubts": ["Some of these results are doubtful; see the notes after them."], "notes_on_the_results": {"doubts": ["Its highest saddle lies below the free reactants in electronic energy, where transition-state theory overstates the rate. No barrier was sought on the way into the complex before it."]}, "run_times": ["search over shapes, conformers and spins, with the learned potential OrbMol-v2, 2 runs (27 to 35 atoms): 131 to 351 s each on 16 vCPUs (AMD EPYC).", "ωB97X-D3(BJ) relaxations and vibrations, and single points in four functionals, in PySCF, 2 runs (8 to 27 atoms): 87 to 2,065 s each on 8 vCPUs (AMD EPYC).", "search over shapes, conformers and spins, with the learned potential OrbMol-v2 (8 atoms): 16 s on 4 vCPUs (AMD EPYC).", "ωB97X-D3(BJ) relaxations and vibrations, and single points in four functionals, in PySCF (35 atoms): 6,246 s on 16 vCPUs (AMD EPYC).", "search for a reaction's path, with the learned potential OrbMol-v2, 2 runs (35 atoms): 918 to 1,226 s each on 16 vCPUs (Intel Xeon).", "ωB97X-D3(BJ) saddle search and vibrations, and single points in four functionals, in PySCF (35 atoms): 4,889 s on 16 vCPUs (AMD EPYC).", "ωB97X-D3(BJ) relaxation of a complex, its vibrations, and single points in four functionals, in PySCF (35 atoms): 5,367 s on 16 vCPUs (Intel Xeon)."]}